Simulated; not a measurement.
{"material": "R-3m Bi(0001) on Pnma MoO₃(100)", "family": "metals on semiconductors and insulators", "design": {"substrate": "MoO3", "film": "Bi", "fit": 1}, "method": "One abrupt interface between two stoichiometric slabs in vacuum, at 0 K, with the film strained to the substrate. Indices are on the axes of each space group's standard setting. Each crystal was relaxed beforehand in r²SCAN+rVV10 in VASP. The learned potential PET-MAD ranked its faces and endings, and with D3 chose the arrangement, and but for magnetic metals and some other magnets set the film's thinning and inner displacements and each slab's far face, which DFT holds as they are. r²SCAN+rVV10 in our DFT code (PAW, 480 eV, dipole correction) relaxed up to 6 Å on each side of the interface, and the same atoms of each slab alone, for up to three pairs of endings. The values are those of the pair with the highest work of separation less the cost of its two cuts, which is the potential's less what the bare slabs gain in DFT. Band edges are those of the unstrained bulk crystals in HSE06, plus any spin–orbit shift from r²SCAN in VASP, lined up by the atoms' potentials in each slab's middle, and followed to the interface along any field there.", "check_against_measurements": {"summary": "The barriers were compared with published measurements on 249 pairs, whatever face was measured and with a pair's two barriers related by its measured gap, and were 0.45 eV off for electrons and 0.53 for holes (root mean square), with the largest misses on wide gaps. Their differences between two substrates under one metal beat predicting none, though for electrons only narrowly without the gaps of over 5 eV, but those between two metals on one substrate didn't: they were 0.44 eV off against 0.38, though 70% of those measured at 0.2 eV or more had the right sign. The works were compared with those of 62 pairs, mostly from liquid drops on ceramics or glass and then raised by 28% (the median by which the solid metals' calculated surface energies exceed their liquids' measured surface tensions), and were 0.76 J/m² too high on average, most of all on nitrides, SiC and diamond, and their differences were worse than predicting none (1.04 against 0.54 J/m²). The dipole is unchecked. Where two metals' barriers were calculated to differ by 0.65 eV or more, the measured difference was typically a third of that, so a ranking of metals is the calculation's, and may not hold in real contacts. The 25 electron barriers that were calculated at 0.6 eV or less, with 1.5 eV or more for holes, were 0.5 eV too low on average. About a fifth of the library was added after this comparison: most of its magnets, ordered alloys and semimetals, every crystal of over 24 atoms, and those with Pr, Nd or a noble gas. Eleven electron barriers with those metals, seven of them Cr's, were then 0.77 eV off, or 0.43 without Cr on BN, which was 2.2 eV too low. Three more were stopped unfinished.", "properties": {"electron barrier": {"bar": "missed, with an error in a change of substrate of 0.63 eV, against a bar of 0.40 and 1.31 for predicting no change", "least_change_taken_as_resolved": "0.65 eV"}, "hole barrier": {"bar": "missed, with an error in a change of substrate of 0.80 eV, against a bar of 0.40 and 1.71 for predicting no change", "least_change_taken_as_resolved": "0.8 eV"}}, "failed": {"a barrier's change between two metals on one substrate": "an error of 0.44 eV, against a bar of 0.40 and 0.38 for predicting no change", "work of separation": "an error in a change of 1.04 J/m², against a bar of 0.45 and 0.54 for predicting no change"}}, "known_limit": "Against measurements of liquid metals on crystals with a gap, this method's works of separation did worse than predicting no change. They are those of ideal, clean faces, and can be many times the measured ones, above all on diamond, SiC and nitrides.", "warnings": ["Nothing tests how far the two crystals would react in time, or whether this interface could be grown. Other faces, endings or oxygen contents can give very different values."], "caution": "Some of these results are doubtful; see the notes after them.", "substrate": {"formula": "MoO3", "space_group": "Pnma", "lattice_lengths_A": [13.616, 3.687, 3.901], "face": "(100)", "cells_in_the_ending": 1, "outer_planes_before_relaxing": "O, MoO at 1.8 Å, O at 2.2 Å", "on_the_relaxed_bare_face": "each element's outermost atom lies at a depth of 0.0 Å for O and 1.7 Å for Mo", "hse06_gap_eV": 3.2, "r2scan_rvv10_gap_without_spin_orbit_coupling_eV": 2.25, "spin_orbit_coupling_included": true, "bare_ionisation_energy_eV": 9.53, "bare_electron_affinity_eV": 6.32}, "film": {"formula": "Bi", "space_group": "R-3m", "lattice_lengths_A": [4.524, 4.524, 12.052], "face": "(0001)", "cells_in_the_ending": 1, "outer_planes_before_relaxing": "Bi, Bi at 1.6 Å", "note": "The lattice lengths are the unstrained crystal's, and the bare levels the strained film's.", "bare_work_function_eV": 4.03}, "fit": "5 cells of Bi(0001) on 6 of MoO₃(100), with [10-10] along [001], in 86.3 Å² and 174 atoms; the film is strained by −0.4% and −2.2% in the plane and +2.0% along its normal", "values": {"electron_barrier_eV": 0.29, "hole_barrier_eV": 2.91, "work_of_separation_J_per_m2": 0.5, "shortest_distance_across_A": 2.93, "interface_dipole_eV": -2.59}, "standard_errors": {"electron_barrier_eV": 0.2, "hole_barrier_eV": 0.2, "interface_dipole_eV": 0.2}, "definitions": {"electron_barrier_eV": "The substrate's conduction edge less the Fermi level.", "hole_barrier_eV": "The Fermi level less the substrate's valence edge.", "work_of_separation_J_per_m2": "The energy to part the interface into two relaxed slabs, with the film still strained.", "shortest_distance_across_A": "The shortest distance between an atom of the substrate and one of the film.", "interface_dipole_eV": "How far joining raises the film's levels against the substrate's, from where a common vacuum level puts them.", "standard_errors": "Rough allowances for tied endings, a field in a slab, charge in r²SCAN's bands or a semimetal's gap on the k-mesh. They aren't statistical, and leave out the method's own error."}, "search": ["the learned potential PET-MAD, with D3's dispersion, relaxed 32 placings, and has a work of separation of 0.55 J/m² for this one", "MoO₃ ends, before relaxing and in one cell of its face, in O, MoO at 1.8 Å, O at 2.2 Å", "Bi ends, before relaxing and in one cell of its face, in Bi, Bi at 1.6 Å"], "other_endings": [], "bonding": "shortest distance across 2.93 Å (Bi–O, the film's atom first); contacts within 1.17 times their covalent radii and 0.7 Å of both atoms' shortest: none", "structure": {"cell_A": [[0.0, 7.803, 0.0], [-11.061, -3.901, 0.0], [0.0, 0.0, 46.08]], "symbols": "O Mo O O O O Mo O O Mo O O O O Mo O O Mo O O O O Mo O O Mo O O O O Mo O O Mo O O O O Mo O O Mo O O O O Mo O O Mo O O O O Mo O O Mo O O O O Mo O O Mo O O O O Mo O O Mo O O O O Mo O O Mo O O O O Mo O O Mo O O O O Mo O O Mo O O O O Mo O O Mo O O O O Mo O O Mo O O O O Mo O O Mo O O O O Mo O O Mo O O O O Mo O O Mo O O O O Mo O Bi Bi Bi Bi Bi Bi Bi Bi Bi Bi Bi Bi Bi Bi Bi Bi Bi Bi Bi Bi Bi Bi Bi Bi Bi Bi Bi Bi Bi Bi", "substrate_atoms": 144, "positions_from_the_learned_potential_A": [[-6.45, 0.11, 7.06], [-6.45, 0.28, 8.71], [-6.46, 2.02, 8.93], [-4.61, -0.02, 9.25], [-6.46, 3.9, 11.09], [-4.61, 1.88, 11.39], [-4.61, 3.61, 11.62], [-4.61, 3.77, 13.28], [-6.45, 1.82, 13.88], [-6.45, 1.65, 15.54], [-6.45, 3.82, 15.77], [-4.61, 1.95, 16.07], [-6.45, 1.95, 17.89], [-4.61, 0.08, 18.2], [-4.61, 2.25, 18.43], [-4.61, 2.08, 20.09], [-6.45, 0.13, 20.69], [-6.45, 0.29, 22.34], [-6.45, 2.03, 22.59], [-4.61, 0.01, 22.93], [-6.46, 3.9, 24.72], [-4.63, 1.89, 25.17], [-4.63, 3.63, 25.27], [-4.73, 3.9, 26.95], [-6.45, 4.01, 7.06], [-6.45, 4.18, 8.71], [-6.46, -1.89, 8.93], [-4.61, 3.89, 9.25], [-6.46, 0.0, 11.09], [-4.61, 5.78, 11.39], [-4.61, -0.29, 11.62], [-4.61, -0.13, 13.28], [-6.45, -2.08, 13.88], [-6.45, -2.25, 15.54], [-6.45, -0.08, 15.77], [-4.61, 5.85, 16.07], [-6.45, -1.95, 17.89], [-4.61, 3.98, 18.2], [-4.61, 6.15, 18.43], [-4.61, 5.99, 20.09], [-6.45, 4.04, 20.69], [-6.45, 4.19, 22.35], [-6.44, -1.88, 22.59], [-4.6, 3.89, 22.95], [-6.45, 0.01, 24.72], [-4.61, 5.78, 25.01], [-4.61, -0.3, 25.21], [-4.6, -0.18, 26.91], [-2.77, 0.11, 7.06], [-2.77, 0.28, 8.71], [-2.77, 2.02, 8.93], [-0.93, -0.02, 9.25], [-2.77, 3.9, 11.09], [-0.93, 1.88, 11.39], [-0.92, 3.61, 11.62], [-0.92, 3.77, 13.28], [-2.77, 1.82, 13.88], [-2.77, 1.65, 15.54], [-2.77, 3.82, 15.77], [-0.92, 1.95, 16.07], [-2.77, 1.95, 17.89], [-0.92, 0.08, 18.2], [-0.92, 2.25, 18.43], [-0.92, 2.08, 20.09], [-2.77, 0.13, 20.69], [-2.77, 0.29, 22.34], [-2.77, 2.02, 22.6], [-0.92, 0.01, 22.93], [-2.77, 3.88, 24.88], [-0.91, 1.89, 25.17], [-0.9, 3.63, 25.27], [-0.81, 3.9, 26.95], [-2.77, 4.01, 7.06], [-2.77, 4.18, 8.71], [-2.77, 5.92, 8.93], [-0.93, 3.89, 9.25], [-2.77, 0.0, 11.09], [-0.93, 5.78, 11.39], [-0.92, -0.29, 11.62], [-0.92, -0.13, 13.28], [-2.77, 5.72, 13.88], [-2.77, 5.55, 15.54], [-2.77, -0.08, 15.77], [-0.92, 5.85, 16.07], [-2.77, 5.85, 17.89], [-0.92, 3.98, 18.2], [-0.92, 6.15, 18.43], [-0.92, 5.99, 20.09], [-2.77, 4.04, 20.69], [-2.77, 4.19, 22.33], [-2.77, 5.93, 22.59], [-0.94, 3.89, 22.95], [-2.77, 0.02, 24.73], [-0.93, 5.78, 25.0], [-0.92, -0.3, 25.21], [-0.92, -0.18, 26.91], [-10.14, 4.01, 7.06], [-10.14, 4.18, 8.71], [-10.14, -1.89, 8.93], [-8.3, 3.89, 9.25], [-10.14, 0.0, 11.09], [-8.3, -2.02, 11.39], [-8.3, -0.29, 11.62], [-8.3, -0.13, 13.28], [-10.14, -2.08, 13.88], [-10.14, -2.25, 15.54], [-10.14, -0.08, 15.77], [-8.3, -1.95, 16.07], [-10.14, -1.95, 17.89], [-8.3, 3.98, 18.2], [-8.3, -1.65, 18.43], [-8.3, -1.82, 20.09], [-10.14, 4.04, 20.69], [-10.14, 4.19, 22.34], [-10.14, -1.88, 22.59], [-8.3, 3.9, 22.92], [-10.13, -0.0, 24.73], [-8.29, -2.02, 25.07], [-8.29, -0.28, 25.21], [-8.26, -0.07, 26.91], [-10.14, 0.11, 7.06], [-10.14, 0.28, 8.71], [-10.14, 2.02, 8.93], [-8.3, -0.02, 9.25], [-10.14, 3.9, 11.09], [-8.3, 1.88, 11.39], [-8.3, 3.61, 11.62], [-8.3, 3.77, 13.28], [-10.14, 1.82, 13.88], [-10.14, 1.65, 15.54], [-10.14, 3.82, 15.77], [-8.3, 1.95, 16.07], [-10.14, 1.95, 17.89], [-8.3, 0.08, 18.2], [-8.3, 2.25, 18.43], [-8.3, 2.08, 20.09], [-10.14, 0.13, 20.69], [-10.14, 0.28, 22.35], [-10.15, 2.02, 22.59], [-8.3, -0.0, 22.92], [-10.15, 3.91, 24.72], [-8.31, 1.88, 25.05], [-8.3, 3.61, 25.21], [-8.32, 3.81, 26.9], [-5.04, 4.51, 39.02], [-7.25, 3.19, 37.39], [-7.25, -2.04, 34.82], [-5.03, 4.45, 33.19], [-9.44, -0.74, 30.59], [-7.24, -2.07, 28.98], [-9.46, -3.3, 39.02], [-0.61, 7.09, 37.39], [-0.61, 1.86, 34.82], [-9.46, 4.44, 33.19], [-2.82, 3.15, 30.58], [-0.59, 1.81, 29.02], [-7.25, 0.6, 39.02], [-9.46, -0.71, 37.39], [-9.46, 1.86, 34.82], [-7.25, 0.54, 33.19], [-0.62, 7.02, 30.61], [-9.46, 1.83, 28.98], [-2.83, 0.6, 39.02], [-5.04, -0.71, 37.39], [-5.03, 1.86, 34.82], [-2.82, 0.54, 33.19], [-7.26, 3.16, 30.59], [-5.05, 1.82, 29.01], [-0.61, 4.51, 39.02], [-2.83, 3.19, 37.39], [-2.82, 5.76, 34.82], [-0.61, 4.45, 33.19], [-5.02, -0.78, 30.6], [-2.82, 5.73, 28.97]], "relaxed_positions_A": [[-6.45, 0.11, 7.06], [-6.45, 0.28, 8.71], [-6.46, 2.02, 8.93], [-4.61, -0.02, 9.25], [-6.46, 3.9, 11.09], [-4.61, 1.88, 11.39], [-4.61, 3.61, 11.62], [-4.61, 3.77, 13.28], [-6.45, 1.82, 13.88], [-6.45, 1.65, 15.54], [-6.45, 3.82, 15.77], [-4.61, 1.95, 16.07], [-6.45, 1.95, 17.89], [-4.61, 0.08, 18.2], [-4.61, 2.25, 18.43], [-4.61, 2.08, 20.09], [-6.45, 0.13, 20.69], [-6.45, 0.3, 22.35], [-6.46, 2.04, 22.56], [-4.61, 0.03, 22.89], [-6.46, 3.87, 24.7], [-4.62, 1.9, 25.17], [-4.61, 3.69, 25.24], [-4.63, 3.94, 26.92], [-6.45, 4.01, 7.06], [-6.45, 4.18, 8.71], [-6.46, -1.89, 8.93], [-4.61, 3.89, 9.25], [-6.46, 0.0, 11.09], [-4.61, 5.78, 11.39], [-4.61, -0.29, 11.62], [-4.61, -0.13, 13.28], [-6.45, -2.08, 13.88], [-6.45, -2.25, 15.54], [-6.45, -0.08, 15.77], [-4.61, 5.85, 16.07], [-6.45, -1.95, 17.89], [-4.61, 3.98, 18.2], [-4.61, 6.15, 18.43], [-4.61, 5.99, 20.09], [-6.45, 4.04, 20.69], [-6.45, 4.2, 22.35], [-6.45, -1.87, 22.57], [-4.61, 3.91, 22.9], [-6.45, -0.02, 24.69], [-4.61, 5.79, 24.98], [-4.6, -0.25, 25.22], [-4.59, -0.22, 26.92], [-2.77, 0.11, 7.06], [-2.77, 0.28, 8.71], [-2.77, 2.02, 8.93], [-0.93, -0.02, 9.25], [-2.77, 3.9, 11.09], [-0.93, 1.88, 11.39], [-0.92, 3.61, 11.62], [-0.92, 3.77, 13.28], [-2.77, 1.82, 13.88], [-2.77, 1.65, 15.54], [-2.77, 3.82, 15.77], [-0.92, 1.95, 16.07], [-2.77, 1.95, 17.89], [-0.92, 0.08, 18.2], [-0.92, 2.25, 18.43], [-0.92, 2.08, 20.09], [-2.77, 0.13, 20.69], [-2.77, 0.3, 22.35], [-2.77, 2.04, 22.56], [-0.92, 0.03, 22.89], [-2.77, 3.86, 24.7], [-0.92, 1.9, 25.19], [-0.92, 3.69, 25.24], [-0.91, 3.95, 26.92], [-2.77, 4.01, 7.06], [-2.77, 4.18, 8.71], [-2.77, 5.92, 8.93], [-0.93, 3.89, 9.25], [-2.77, 0.0, 11.09], [-0.93, 5.78, 11.39], [-0.92, -0.29, 11.62], [-0.92, -0.13, 13.28], [-2.77, 5.72, 13.88], [-2.77, 5.55, 15.54], [-2.77, -0.08, 15.77], [-0.92, 5.85, 16.07], [-2.77, 5.85, 17.89], [-0.92, 3.98, 18.2], [-0.92, 6.15, 18.43], [-0.92, 5.99, 20.09], [-2.77, 4.04, 20.69], [-2.77, 4.2, 22.35], [-2.76, 5.93, 22.57], [-0.92, 3.91, 22.9], [-2.76, -0.01, 24.69], [-0.93, 5.79, 24.97], [-0.92, -0.25, 25.22], [-0.93, -0.23, 26.92], [-10.14, 4.01, 7.06], [-10.14, 4.18, 8.71], [-10.14, -1.89, 8.93], [-8.3, 3.89, 9.25], [-10.14, 0.0, 11.09], [-8.3, -2.02, 11.39], [-8.3, -0.29, 11.62], [-8.3, -0.13, 13.28], [-10.14, -2.08, 13.88], [-10.14, -2.25, 15.54], [-10.14, -0.08, 15.77], [-8.3, -1.95, 16.07], [-10.14, -1.95, 17.89], [-8.3, 3.98, 18.2], [-8.3, -1.65, 18.43], [-8.3, -1.82, 20.09], [-10.14, 4.04, 20.69], [-10.14, 4.2, 22.35], [-10.13, -1.87, 22.56], [-8.29, 3.92, 22.9], [-10.14, -0.04, 24.7], [-8.29, -2.0, 25.08], [-8.29, -0.22, 25.23], [-8.26, -0.06, 26.92], [-10.14, 0.11, 7.06], [-10.14, 0.28, 8.71], [-10.14, 2.02, 8.93], [-8.3, -0.02, 9.25], [-10.14, 3.9, 11.09], [-8.3, 1.88, 11.39], [-8.3, 3.61, 11.62], [-8.3, 3.77, 13.28], [-10.14, 1.82, 13.88], [-10.14, 1.65, 15.54], [-10.14, 3.82, 15.77], [-8.3, 1.95, 16.07], [-10.14, 1.95, 17.89], [-8.3, 0.08, 18.2], [-8.3, 2.25, 18.43], [-8.3, 2.08, 20.09], [-10.14, 0.13, 20.69], [-10.14, 0.3, 22.35], [-10.14, 2.03, 22.57], [-8.3, 0.02, 22.9], [-10.15, 3.88, 24.69], [-8.31, 1.9, 25.06], [-8.3, 3.68, 25.23], [-8.34, 3.81, 26.92], [-5.02, 4.43, 38.96], [-7.23, 3.11, 37.33], [-7.23, -2.12, 34.75], [-5.01, 4.36, 33.12], [-9.45, -0.74, 30.59], [-7.22, -2.07, 28.96], [-9.45, -3.38, 38.96], [-0.6, 7.01, 37.33], [-0.59, 1.78, 34.75], [-9.43, 4.36, 33.12], [-2.84, 3.17, 30.57], [-0.6, 1.81, 28.99], [-7.23, 0.53, 38.96], [-9.45, -0.79, 37.33], [-9.44, 1.78, 34.75], [-7.22, 0.46, 33.12], [-0.64, 7.04, 30.63], [-9.5, 1.84, 28.95], [-2.81, 0.53, 38.96], [-5.02, -0.79, 37.33], [-5.02, 1.78, 34.75], [-2.79, 0.46, 33.12], [-7.29, 3.15, 30.59], [-5.07, 1.82, 28.98], [-0.6, 4.43, 38.96], [-2.81, 3.11, 37.33], [-2.8, 5.68, 34.75], [-0.58, 4.36, 33.12], [-5.03, -0.76, 30.62], [-2.83, 5.75, 28.94]], "largest_force_eV_per_A": 0.067}, "notes_on_the_results": {"warnings": ["The Fermi level has reached r²SCAN's own conduction band, whose carriers hold it back, so the barriers are less sure. The edges are read just behind the relaxed atoms.", "Bi has few states at its Fermi level, which its faces, strain or doping can therefore move, and it's calculated without spin–orbit coupling."]}, "run_times": ["structure search with the learned potential PET-MAD and D3 (174 atoms): 504 s on 16 vCPUs (AMD EPYC).", "r²SCAN+rVV10 potentials and edges of a bulk crystal in our DFT code (16 atoms): 6 s on 16 vCPUs (AMD EPYC).", "HSE06 band edges of a bulk crystal in our DFT code (16 atoms): 13 s on 16 vCPUs (Intel Xeon).", "r²SCAN+rVV10 relaxation of a slab in our DFT code, 3 runs (30 to 174 atoms): 41 to 502 s each on 16 vCPUs (AMD EPYC, Intel Xeon).", "r²SCAN+rVV10 single point of a slab in our DFT code, 2 runs (144 to 174 atoms): 167 to 376 s each on 60 vCPUs (AMD EPYC, Intel Xeon).", "r²SCAN+rVV10 single point of a slab in our DFT code (30 atoms): 61 s on 16 vCPUs (Intel Xeon)."]}